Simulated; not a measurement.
{"series": "Ordered monolayers: R = octyl; bare Ni(111); 3.21 molecules per nm²", "what_changes": "the head", "about": "These values are gathered from the members' own records, and the series may have further members that aren't given here. A pair of members is compared in the methods that have both. The methods disagree on it if two put it in opposite orders, each by more than any stated margin, and it's otherwise too close to tell if one is within that margin. Signs are counted likewise. A percentage is null where the mean size is within the margin. Agreement between methods doesn't show that they're right.", "quantities": [{"quantity": "the energy of the equation, per molecule, in eV", "methods_and_checks": ["Plane-wave PAW DFT in VASP 6.6.1, at 0 K with no vibrations. rev-vdW-DF2 relaxed the structures, and r²SCAN+rVV10, optB88-vdW and BEEF-vdW are single points on those. These calculations missed our marks against measured monolayers, as their changes of work function are off by 69 to 87%, mostly too negative, and their energies are unchecked. A second, harder search of 55 random layers found a packing over 0.1 eV lower for 3 of them, by up to 0.3 eV (16%). It moved their changes of work function, which depend strongly on the packing, by about 0.14 eV (12%) on average, and by up to 1.6 eV."], "members": [{"member": "R–PO(OH)₂ → RPO₃* + H₂", "rev-vdW-DF2": -1.34, "r²SCAN+rVV10": -1.91, "optB88-vdW": -1.73, "BEEF-vdW": -0.82}, {"member": "R–PO(OH)₂ → RPO₃H* + ½ H₂", "rev-vdW-DF2": -2.02, "r²SCAN+rVV10": -2.41, "optB88-vdW": -2.41, "BEEF-vdW": -1.55}, {"member": "R–SO₃H → RSO₃* + ½ H₂", "rev-vdW-DF2": -1.65, "r²SCAN+rVV10": -2.07, "optB88-vdW": -2.05, "BEEF-vdW": -1.16}], "agreement": {"margin": 0.1, "all methods": {"on_each_member's_sign": {"agree": 3, "disagree": 0}, "on_each_pair's_order": {"agree": 3, "disagree": 0}}, "r²SCAN+rVV10 against rev-vdW-DF2": {"on_each_member's_sign": {"agree": 3, "disagree": 0}, "on_each_pair's_order": {"agree": 3, "disagree": 0}, "mean_difference": -0.46, "mean_absolute_difference_as_percent_of_the_mean_size": 27.5, "mean_absolute_difference_in_changes_between_members_as_percent_of_their_mean_size": 26.5}, "optB88-vdW against rev-vdW-DF2": {"on_each_member's_sign": {"agree": 3, "disagree": 0}, "on_each_pair's_order": {"agree": 3, "disagree": 0}, "mean_difference": -0.393, "mean_absolute_difference_as_percent_of_the_mean_size": 23.6, "mean_absolute_difference_in_changes_between_members_as_percent_of_their_mean_size": 1.5}, "BEEF-vdW against rev-vdW-DF2": {"on_each_member's_sign": {"agree": 3, "disagree": 0}, "on_each_pair's_order": {"agree": 3, "disagree": 0}, "mean_difference": 0.493, "mean_absolute_difference_as_percent_of_the_mean_size": 29.5, "mean_absolute_difference_in_changes_between_members_as_percent_of_their_mean_size": 7.4}}}, {"quantity": "the change of work function, in eV", "methods_and_checks": ["Plane-wave PAW DFT in VASP 6.6.1, at 0 K with no vibrations. rev-vdW-DF2 relaxed the structures, and r²SCAN+rVV10, optB88-vdW and BEEF-vdW are single points on those. These calculations missed our marks against measured monolayers, as their changes of work function are off by 69 to 87%, mostly too negative, and their energies are unchecked. A second, harder search of 55 random layers found a packing over 0.1 eV lower for 3 of them, by up to 0.3 eV (16%). It moved their changes of work function, which depend strongly on the packing, by about 0.14 eV (12%) on average, and by up to 1.6 eV."], "members": [{"member": "R–PO(OH)₂ → RPO₃* + H₂", "rev-vdW-DF2": -0.99, "r²SCAN+rVV10": -0.81, "optB88-vdW": -0.93, "BEEF-vdW": -0.78}, {"member": "R–PO(OH)₂ → RPO₃H* + ½ H₂", "rev-vdW-DF2": -1.29, "r²SCAN+rVV10": -1.24, "optB88-vdW": -1.24, "BEEF-vdW": -1.14}, {"member": "R–SO₃H → RSO₃* + ½ H₂", "rev-vdW-DF2": 0.14, "r²SCAN+rVV10": 0.22, "optB88-vdW": 0.19, "BEEF-vdW": 0.32}], "agreement": {"margin": 0.3, "all methods": {"on_each_member's_sign": {"agree": 2, "disagree": 0, "too_close_to_tell": 1}, "on_each_pair's_order": {"agree": 2, "disagree": 0, "too_close_to_tell": 1}}, "r²SCAN+rVV10 against rev-vdW-DF2": {"on_each_member's_sign": {"agree": 2, "disagree": 0, "too_close_to_tell": 1}, "on_each_pair's_order": {"agree": 2, "disagree": 0, "too_close_to_tell": 1}, "mean_difference": 0.103, "mean_absolute_difference_as_percent_of_the_mean_size": 12.8, "mean_absolute_difference_in_changes_between_members_as_percent_of_their_mean_size": 9.1}, "optB88-vdW against rev-vdW-DF2": {"on_each_member's_sign": {"agree": 2, "disagree": 0, "too_close_to_tell": 1}, "on_each_pair's_order": {"agree": 2, "disagree": 0, "too_close_to_tell": 1}, "mean_difference": 0.0533, "mean_absolute_difference_as_percent_of_the_mean_size": 6.6, "mean_absolute_difference_in_changes_between_members_as_percent_of_their_mean_size": 0.7}, "BEEF-vdW against rev-vdW-DF2": {"on_each_member's_sign": {"agree": 2, "disagree": 0, "too_close_to_tell": 1}, "on_each_pair's_order": {"agree": 2, "disagree": 0, "too_close_to_tell": 1}, "mean_difference": 0.18, "mean_absolute_difference_as_percent_of_the_mean_size": 22.3, "mean_absolute_difference_in_changes_between_members_as_percent_of_their_mean_size": 4.2}}}]}